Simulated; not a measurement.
{"reaction": "MoCl5 + SiH(OSiH3)3 → MoHCl4 + SiCl(OSiH3)3", "site": "SiH(OSiH3)3 stands for a hydride. The surface is silica.", "what": "Exchange. It breaks Mo–Cl and Si–H, and makes Mo–H and Si–Cl.", "about": "In area-selective deposition, unwanted growth often starts at a few sites or flaws of the surface that should stay bare. This is one first reaction at such a site, of a precursor, a fragment of one, an inhibitor, a co-reactant or a by-product. The second reactant is a small molecule that stands for one site of a surface, and its other groups only cap the bonds that would go on into the solid. It's free in the gas, so it lacks the solid's stiffness, crowding and neighbouring sites, and a cap that bends round and binds can set a value or a trend. Each molecule is taken as a monomer, though some dimerise, as many of Al's do. The entropies and rates are those of two free molecules, so they don't give a chance of sticking to a surface. The reaction was listed by rule, so the same pair may react faster in another way, and its molecules may never have been made. A complex may be held by a cap, and needn't be the lowest. Formulas show which atoms were joined at the start, and no multiple bonds.", "method": {"program": "PySCF 2.15.1, in Gaussian basis sets with density fitting. Elements beyond Kr have scalar-relativistic core potentials, and lighter ones no relativity.", "search": "The learned potential OrbMol-v2 searched each molecule's shapes, conformers and spins. It sought the path from random guesses with the bonds half made, and by drawing the free molecules together, and followed each saddle down on both sides. Isomers of one complex are taken to interconvert freely.", "structures": "The lowest few forms of each molecule and the lowest path's saddles were relaxed in ωB97X-D3(BJ), in def2-TZVP with def2-SVP on C and H. So were that path's intermediates, and the reactants' complex and the deepest one where the potential binds them by over 34 kJ/mol, in one whole spin. That functional also gave the harmonic vibrations (by finite differences), the dipoles, the Mayer bond orders and the Hirshfeld charges, whose free atoms are spherical, spin-restricted Hartree–Fock ones.", "energies": "Single points on those structures in def2-TZVPD, with no counterpoise correction. ωB97M-V is the main method, and each molecule has the spin that is lowest in it. Open shells are unrestricted, and so is a singlet saddle, pair's complex or molecule with a partly filled d shell, where ωB97X-D3(BJ) finds that lower. Those states were tested for stability only in that functional, from which the others start. The d⁰ molecules of Cr, Ru and Os were tested too, unless a doubt says otherwise, but are taken as open shells only where all four functionals prefer that by 8 kJ/mol or more, since exact exchange favours it. Other singlet molecules are restricted and untested. r²SCAN has no exact exchange, and usually puts barriers too low. Spin–orbit coupling is left out, but for the levels of free O, OH and halogen atoms, which are from separate first-order PBE0 runs in our DFT code.", "CCSD(T)": "On restricted Hartree–Fock orbitals with a frozen core, in def2-TZVPP, plus MP2's change on going to def2-QZVPP. It isn't extrapolated to a complete basis. Transition metals' outer s and p shells, and the d shells of Ga to Br and In to I, are correlated in these valence bases with no counterpoise correction, which overbinds their saddles and complexes (by up to 26 kJ/mol, or 39%, in a few tests in MP2).", "thermal_terms": "Ideal gases at 1 bar, of rigid rotors with unscaled harmonic vibrations, each in one conformer. The entropy of modes under about 100 cm⁻¹ is damped by Grimme's formula. All the methods share these terms.", "rates": "Transition-state theory from the free reactants over each saddle, with Eckart's tunnelling. That is in series with their meeting, as hard spheres 5 Å across, and with the products' parting, by detailed balance with such a meeting (or for a single product, with its falling apart at kT/h). They're forward rates, in the limit of high pressure, with any complex in a steady state. An error of 10 kJ/mol changes one eightfold at 300 °C. The shared entropies' error can be tenfold too, and isn't in the spread."}, "known_errors": ["Against measurements on small molecules, ωB97M-V missed three of our five marks. Its reaction enthalpies are off by 7 kJ/mol on average (8%) in 27 cases with no transition metal, which passed, and by 20 (24%) in 14 with one, which missed. Its 16 rates of abstraction are off threefold on average, which passed. Its 12 other rates are off twentyfold, and their changes between like cases by 106%, which missed. The worst are its only two of transition metals: Ti(NMe2)4 with NH3 is ten million times too slow, for no known reason, and Fe(CO)4 with H2, which changes spin, 20,000 times too fast. Its 20 activation energies are off by 7 kJ/mol (42%), which missed. In that order CCSD(T), which lacks that Ti case, is off by 6%, 16%, elevenfold, eightfold and 21%. Four more cases have no calculated rate. Nearly all the rates are of silanes and germanes, and none is of Mo, W, Ru, Rh or Ir, nor of an exchange between centres, a silylation, an addition to an oxo or a transfer of O.", "In 47 random cases with a rate, most of them small, a separate search from other random starts gave one over ten times higher in 1 (2%), by 300,000 times, and over ten times lower in 2.", "DFT refines only the potential's lowest saddle for a stage, unless that fails. ", "No site's model was checked against a measurement on a surface. So a small difference between two sites may be chance."], "molecules": {"MoCl5": {"spin": "doublet", "reacting_bonds": ["Mo–Cl 2.28 Å, order 1.13"], "charges_e": ["Mo +0.65"], "dipole_D": 1.23, "symmetry_number": 2}, "SiH(OSiH3)3": {"spin": "singlet", "reacting_bonds": ["Si–H 1.47 Å, order 0.97"], "charges_e": ["Si +0.56"], "dipole_D": 0.9, "symmetry_number": 3}, "MoHCl4": {"spin": "doublet", "reacting_bonds": ["Mo–H 1.64 Å, order 0.92"], "charges_e": ["Mo +0.61"], "dipole_D": 0.03, "symmetry_number": 2}, "SiCl(OSiH3)3": {"spin": "singlet", "reacting_bonds": ["Si–Cl 2.06 Å, order 1.12"], "charges_e": ["Si +0.57"], "dipole_D": 0.12, "symmetry_number": 3}}, "reaction_enthalpy_at_298_K_kJ_mol": {"ωB97M-V": -59.6, "PW6B95-D3(BJ)": -40.8, "PBE0-D3(BJ)": -47.1, "r²SCAN-D4": -38.0, "CCSD(T)": -48.6, "range": "21.6 kJ/mol, 46% of their mean size", "signs": "agree"}, "of_which_zero_point_kJ_mol": -2.4, "reaction_entropy_at_298_K_J_mol_K": 23.3, "ωB97M-V_reaction_free_energy_at_1_bar_kJ_mol": {"100 °C": -67.6, "200 °C": -68.8, "300 °C": -69.9, "400 °C": -70.9}, "paths": [{"whole_spin": "doublet", "tries": 224, "path": "The lowest found. A lower one may exist.", "stages": [{"saddle_between": "the reactants' complex and the products' complex, by descents on the potential, whose saddle is like this one", "imaginary_mode_cm-1": "120i", "enthalpy_over_the_free_reactants_at_298_K_kJ_mol": {"ωB97M-V": 26.2, "PW6B95-D3(BJ)": 18.2, "PBE0-D3(BJ)": 20.6, "r²SCAN-D4": 31.2, "range": "13.0 kJ/mol, 54% of their mean size", "signs": "agree"}, "of_which_zero_point_kJ_mol": 4.3, "entropy_at_298_K_J_mol_K": -206.8, "parting": ["Mo–Cl 2.50 Å, order 0.63", "Si–H 1.66 Å, order 0.32"], "forming": ["Mo–H 1.72 Å, order 0.55", "Si–Cl 2.51 Å, order 0.46"], "other_bonds_between_the_two": ["Mo–Si 3.15 Å, order 0.21"], "charge_on_the_first_reactants_atoms_e": 0.05, "spin_on_them": 1.01, "structure_Å": "Mo 0.00 0.00 0.00; Cl 0.04 0.30 2.19; Cl -1.49 -1.66 -0.22; Cl 1.65 -1.52 -0.44; Cl -1.54 1.45 -0.80; Cl 1.71 1.82 0.12; Si 1.37 4.10 -2.20; H 2.59 4.45 -1.44; H 0.17 4.26 -1.35; H 1.26 4.95 -3.40; O 1.47 2.54 -2.75; Si 1.91 1.08 -2.27; H 0.52 0.49 -1.56; O 3.46 0.79 -1.98; Si 4.65 0.95 -0.85; H 4.76 2.37 -0.41; H 4.39 0.07 0.31; H 5.91 0.55 -1.53; O 1.49 0.07 -3.45; Si 1.41 -1.52 -3.89; H 2.65 -2.23 -3.48; H 1.26 -1.56 -5.36; H 0.23 -2.15 -3.24"}], "lowest_complexes_found": [{"what": "the products' complex", "enthalpy_over_the_free_reactants_at_298_K_kJ_mol": {"ωB97M-V": -93.6, "PW6B95-D3(BJ)": -80.9, "PBE0-D3(BJ)": -77.1, "r²SCAN-D4": -59.6, "range": "34.0 kJ/mol, 44% of their mean size", "signs": "agree"}, "entropy_at_298_K_J_mol_K": -200.7, "parting": ["Mo–Cl 4.71 Å, order 0.00", "Si–H 3.54 Å, order 0.00"], "forming": ["Mo–H 1.64 Å, order 0.91", "Si–Cl 2.03 Å, order 1.20"], "other_bonds_between_the_two": ["Mo–O 2.42 Å, order 0.19"], "charge_on_the_first_reactants_atoms_e": -0.04, "spin_on_them": 1.01}]}], "rates": {"°C": [100, 200, 300, 400], "log10_rate_constant_cm3_per_molecule_and_s": {"ωB97M-V": [-20.9, -19.9, -19.2, -18.7], "PW6B95-D3(BJ)": [-19.8, -19.0, -18.5, -18.1], "PBE0-D3(BJ)": [-20.1, -19.3, -18.7, -18.3], "r²SCAN-D4": [-21.6, -20.5, -19.7, -19.1], "range": [1.8, 1.5, 1.2, 1.0]}, "ωB97M-V_log10_chance_per_collision": [-11.2, -10.3, -9.6, -9.2], "ωB97M-V_limited_at_300_°C_by": "a saddle", "ωB97M-V_tunnelling_factor_at_the_highest_saddle": [1.0, 1.0, 1.0, 1.0]}, "run_times": ["search over shapes, conformers and spins, with the learned potential OrbMol-v2, 4 runs (6 to 17 atoms): 19 to 73 s each on 4 vCPUs (AMD EPYC, Intel Xeon).", "ωB97X-D3(BJ) relaxations and vibrations, and single points in four functionals, in PySCF, 3 runs (6 to 17 atoms): 811 to 1,621 s each on 16 vCPUs (AMD EPYC).", "ωB97X-D3(BJ) relaxations and vibrations, and single points in four functionals, in PySCF (17 atoms): 1,118 s on 8 vCPUs (AMD EPYC).", "search for a reaction's path, with the learned potential OrbMol-v2, 2 runs (23 atoms): 530 to 600 s each on 16 vCPUs (Intel Xeon).", "ωB97X-D3(BJ) saddle search and vibrations, and single points in four functionals, in PySCF (23 atoms): 8,358 s on 32 vCPUs (AMD EPYC).", "ωB97X-D3(BJ) relaxation of a complex, its vibrations, and single points in four functionals, in PySCF (23 atoms): 9,379 s on 32 vCPUs (AMD EPYC).", "CCSD(T) in a triple-zeta basis, and MP2 in that and a quadruple-zeta one, in PySCF, 3 runs (6 to 17 atoms): 1,438 to 2,445 s each on 16 vCPUs (AMD EPYC).", "CCSD(T) in a triple-zeta basis, and MP2 in that and a quadruple-zeta one, in PySCF (17 atoms): 2,468 s on 32 vCPUs (AMD EPYC)."]}